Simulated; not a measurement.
{"property": "binding of a point defect to a dislocation", "host": "Mo", "host_structure": "bcc", "dislocation": "1/2⟨111⟩ 71° mixed dislocation", "burgers_vector": "1/2⟨111⟩, 2.71 Å long", "line": "⟨111⟩", "glide_plane": "{110}", "defect": "Ga in place of Mo", "series": ["Substitutes for Mo, and its vacancy, at the 1/2⟨111⟩ 71° mixed dislocation in Mo, by defect", "Ga in place of Mo at the dislocations of Mo, by dislocation", "Substitutional Ga at the 1/2⟨111⟩ 71° mixed dislocation in bcc elements, by host"], "definition": "The defect's energy in the perfect crystal less that at its best place found at the core, each over the same cell without it, so that a positive value means attraction. The defect is defined by the atoms added and removed, and may take any shape.", "cell": "A periodic cell of 609 atoms, 8.1 Å long along the line, has two straight dislocations of opposite sign. Each lies 22 Å from the nearest other, and the cell was strained to cancel its mean normal stresses across the line, which leaves shear stresses of up to 0.6 GPa. One dislocation takes the defect.", "method": "Plane-wave PAW DFT in our DFT code, at 0 K, with no vibrations or spin–orbit coupling. Every run has a cutoff of 330 eV (the middle of its fade, and below the program's default for many elements) and Gaussian smearing of 0.25 eV. PBEsol relaxed the structures, at its own lattice. The values in r²SCAN and RPBE are single points on those, scaled to each one's own volume. Each supercell's energy follows our DFT code's search for lower electronic states, magnetic ones included. The reference is a perfect supercell of 216 atoms with the same length along the line. Forces are under 0.02 eV/Å, with the atoms over 11 Å across the line from the defect held, on a 1×1×2 k-mesh that is shifted by a quarter step. Half-shifted meshes of 2×2×8 and 3×3×8 in the two cells, run from the same moments with no new search, change PBEsol's binding by +0.08 eV, which is added to each method's value. They also decide between places within 0.08 eV.", "search": "At the core the learned potential PET-MAD made 33 relaxations, from unlike sites and from random leaps. DFT relaxed 6 structures: the lowest of those and some sites picked for their strain or bonding. The perfect crystal was searched likewise, with 1 in DFT.", "known_errors": "This kind of calculation narrowly missed its check against measurements. r²SCAN gave 9 of 13 bindings within a factor of 1.5 (median error 18%), while H in Al, N in Fe, O in Ta and Ag in Al were 36 to 70% too weak. Differences between like cases had 13 of 16 signs right, but a median error of 53%, where 50% was allowed. That covers only the hosts Al, Fe, Ni, Cu, Ag, Ta and W. In a test with embedded-atom potentials, this cell bound a vacancy 9% more strongly in W and 9% more strongly in Fe than a cell over twice as wide. In 5 DFT repeats, a line at least half as long again changed the binding by 0.015 eV (3%) on average. In 11 random cases, a search twice as wide and from another seed changed none by over 0.03 eV (3%). On nine bindings in Al, Cu, Mo and W, eight of them in smaller cells, r²SCAN in VASP differed by 0.012 eV (2%) on average, and by at most 0.035 eV (9%). On 27 in Al, Nb and Ta it differed by 0.029 eV (4%) on average, and most for Fe, whose moments differed too: by 0.12 eV (14%) in Ta, and by 0.23 eV in Nb, where our DFT code found no binding. In 58 tests of r²SCAN, PBEsol and RPBE on small cells, these settings gave forces within 0.5% of those at 600 eV with the default cores.", "binding_energy_eV": {"PBEsol": 0.65, "r²SCAN": 0.7, "RPBE": 0.61}, "agreement": "All find attraction. They span 0.09 eV, or 14% of their mean size.", "by_place": {"about": "PBEsol's binding at each unlike place that it relaxed, on the relaxations' mesh, plus the finer meshes' change of the best place's binding. So the other rows can be 0.1 eV off.", "columns": ["x from the core's middle (Å)", "y", "the clean site's volume (% over the crystal's)", "nearest atoms", "binding (eV)"], "rows": [[-1.2, -0.5, -3.4, "12 Mo at 2.49–3.09 Å", 0.65], [1.2, -0.5, -3.1, "12 Mo at 2.49–3.09 Å", 0.62], [-1.4, 1.9, 12.4, "12 Mo at 2.69–3.32 Å", 0.34], [1.6, 1.9, 11.9, "12 Mo at 2.69–3.33 Å", 0.33], [0.0, -2.8, -4.9, "14 Mo at 2.62–3.06 Å", 0.17], [-18.5, 0.2, 0.0, "14 Mo at 2.74–3.10 Å", 0.08, "between the dislocations"]]}, "structures_in_PBEsol": {"about": "Of the main states. Atoms are given in Å from the guest, with z along the line, and at the core y normal to {110}. The crystal's nearest neighbours are 2.71 Å apart. A Löwdin charge depends on its basis, and suits only a comparison of the two places.", "clean_core": {"atoms_unlike_the_crystal's_by_common_neighbour_analysis_in_2.71_ang_of_line": {"other": 4}}, "at_the_core": {"ang_from_the_core's_middle": 1.3, "side": "the extra half-plane's (compressed)", "clean_site's_Voronoi_volume_percent_over_the_crystal's": -3.4, "nearest_atoms": "12 Mo at 2.49–3.09 Å", "ang_off_its_site": 0.06, "host_atoms_that_moved_over_0.3_bonds": 0, "Lowdin_charge_e": -0.84, "moment_added_to_the_cell_muB": 0.0, "atoms": ["Ga 0.00 0.00 0.00", "Mo 2.32 0.06 0.91", "Mo -2.35 0.17 -0.82", "Mo 1.19 -2.24 -0.89", "Mo 0.00 -0.01 -2.69", "Mo -1.26 -2.18 0.98", "Mo -0.26 2.38 1.26", "Mo 0.03 0.02 2.72", "Mo -0.30 2.34 -1.44", "Mo 2.26 0.05 -1.78", "Mo -2.28 0.17 1.88", "Mo -1.24 -2.15 -1.72", "Mo 1.17 -2.21 1.80", "Mo 2.83 2.44 -0.27", "Mo -3.10 2.50 0.24"]}, "in_the_perfect_crystal": {"nearest_atoms": "14 Mo at 2.74–3.10 Å", "ang_off_its_site": 0.0, "host_atoms_that_moved_over_0.3_bonds": 0, "Lowdin_charge_e": -0.84, "moment_added_to_the_cell_muB": 0.0, "atoms": ["Ga 0.00 0.00 0.00", "Mo -2.58 0.00 -0.92", "Mo -1.29 -2.23 0.92", "Mo 2.58 0.00 0.92", "Mo 0.00 0.00 -2.74", "Mo 0.00 0.00 2.74", "Mo 1.29 2.24 -0.92", "Mo 1.29 -2.24 -0.92", "Mo -1.29 2.24 0.92", "Mo 1.26 -2.18 1.79", "Mo -1.26 -2.18 -1.79", "Mo -1.26 2.19 -1.79", "Mo 1.26 2.19 1.79", "Mo 2.52 0.00 -1.79", "Mo -2.52 0.00 1.79"]}}, "run_times": ["PBEsol relaxation of the host alone in the dipole's cell, with a search for lower electronic states, in our DFT code (609 atoms): 175 s on one H200.", "a search of a defect's sites and shapes, with the learned potential PET-MAD, 2 runs (216 to 609 atoms): 90 to 110 s each on 16 vCPUs (AMD EPYC, Intel Xeon).", "PBEsol relaxation of the defect in the dipole's cell, with a search for lower electronic states, in our DFT code, 6 runs (609 atoms): 156 to 173 s each on one H100.", "PBEsol single point of the host alone in the dipole's cell, on a finer mesh, in our DFT code (609 atoms): 94 s on one H100.", "PBEsol single point of the defect in the dipole's cell, on a finer mesh, in our DFT code, 2 runs (609 atoms): 163 to 166 s each on one H100.", "r²SCAN single point of the defect in the dipole's cell, with a search for lower electronic states, in our DFT code (609 atoms): 269 s on one H100.", "r²SCAN single point of the host alone in the dipole's cell, with a search for lower electronic states, in our DFT code (609 atoms): 256 s on one H100.", "RPBE single point of the defect in the dipole's cell, with a search for lower electronic states, in our DFT code (609 atoms): 145 s on one H100.", "RPBE single point of the host alone in the dipole's cell, with a search for lower electronic states, in our DFT code (609 atoms): 140 s on one H200.", "PBEsol relaxation of the host alone in the perfect supercell, with a search for lower electronic states, in our DFT code (216 atoms): 694 s on 16 vCPUs (AMD EPYC).", "PBEsol relaxation of the defect in the perfect supercell, with a search for lower electronic states, in our DFT code (216 atoms): 1,275 s on 16 vCPUs (AMD EPYC).", "PBEsol single point of the host alone in the perfect supercell, on a finer mesh, in our DFT code (216 atoms): 24 s on one H100.", "PBEsol single point of the defect in the perfect supercell, on a finer mesh, in our DFT code (216 atoms): 26 s on one H200.", "r²SCAN single point of the defect in the perfect supercell, with a search for lower electronic states, in our DFT code (216 atoms): 1,811 s on 16 vCPUs (AMD EPYC).", "r²SCAN single point of the host alone in the perfect supercell, with a search for lower electronic states, in our DFT code (216 atoms): 1,395 s on 16 vCPUs (AMD EPYC).", "RPBE single point of the defect in the perfect supercell, with a search for lower electronic states, in our DFT code (216 atoms): 1,138 s on 16 vCPUs (AMD EPYC).", "RPBE single point of the host alone in the perfect supercell, with a search for lower electronic states, in our DFT code (216 atoms): 748 s on 16 vCPUs (AMD EPYC)."]}